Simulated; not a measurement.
{"reaction": "Rh(Me-amd)(CO)2 + CH3 → Rh(CH3NC(CH3)NCH2)(CO)2 + CH4", "what": "Abstraction in the gas: CH3 takes H from C.", "abbreviations": {"Me-amd": "N,N'-dimethylacetamidinate, C4H9N2"}, "about": "One reaction of two uncharged molecules in the gas. The first is a precursor for atomic layer or chemical vapour deposition, a fragment of one or the product of its earlier exchanges, and the other a co-reactant, etchant, by-product or radical that it may meet. Such reactions run where doses overlap, and are only analogues of those on a surface. The reaction was listed by rule, so the same pair may react faster in another way, and its molecules may never have been made. Each is taken as a monomer, though some, such as BH3 and many of Al's, dimerise. Formulas show which atoms are joined, and no multiple bonds.", "method": {"program": "PySCF 2.15.1, in Gaussian basis sets with density fitting. Elements beyond Kr have scalar-relativistic core potentials, and lighter ones no relativity.", "search": "The learned potential OrbMol-v2 searched each molecule's shapes, conformers and spins. It sought the path from random guesses with the bonds half made, and by drawing the free molecules together, and followed each saddle down on both sides. Isomers of one complex are taken to interconvert freely.", "structures": "The lowest few forms of each molecule and the lowest path's saddles were relaxed in ωB97X-D3(BJ), in def2-TZVP with def2-SVP on C and H. So were that path's intermediates, and the reactants' complex and the deepest one where the potential binds them by over 34 kJ/mol, in one whole spin. That functional also gave the harmonic vibrations (by finite differences), the dipoles, the Mayer bond orders and the Hirshfeld charges, whose free atoms are spherical, spin-restricted Hartree–Fock ones.", "energies": "Single points on those structures in def2-TZVPD, with no counterpoise correction. ωB97M-V is the main method, and each molecule has the spin that is lowest in it. Open shells are unrestricted, and so is a singlet saddle, pair's complex or molecule with a partly filled d shell, where ωB97X-D3(BJ) finds that lower. Those states were tested for stability only in that functional, from which the others start. The d⁰ molecules of Cr, Ru and Os were tested too, unless a doubt says otherwise, but are taken as open shells only where all four functionals prefer that by 8 kJ/mol or more, since exact exchange favours it. Other singlet molecules are restricted and untested. r²SCAN has no exact exchange, and usually puts barriers too low. Spin–orbit coupling is left out, but for the levels of free O, OH and halogen atoms, which are from separate first-order PBE0 runs in our DFT code.", "thermal_terms": "Ideal gases at 1 bar, of rigid rotors with unscaled harmonic vibrations, each in one conformer. The entropy of modes under about 100 cm⁻¹ is damped by Grimme's formula. All the methods share these terms.", "rates": "Transition-state theory from the free reactants over each saddle, with Eckart's tunnelling. That is in series with their meeting, as hard spheres 5 Å across, and with the products' parting, by detailed balance with such a meeting (or for a single product, with its falling apart at kT/h). They're forward rates, in the limit of high pressure, with any complex in a steady state. An error of 10 kJ/mol changes one eightfold at 300 °C. The shared entropies' error can be tenfold too, and isn't in the spread."}, "known_errors": ["Against measurements on small molecules, ωB97M-V missed three of our five marks. Its reaction enthalpies are off by 7 kJ/mol on average (8%) in 27 cases with no transition metal, which passed, and by 20 (24%) in 14 with one, which missed. Its 16 rates of abstraction are off threefold on average, which passed. Its 12 other rates are off twentyfold, and their changes between like cases by 106%, which missed. The worst are its only two of transition metals: Ti(NMe2)4 with NH3 is ten million times too slow, for no known reason, and Fe(CO)4 with H2, which changes spin, 20,000 times too fast. Its 20 activation energies are off by 7 kJ/mol (42%), which missed. In that order CCSD(T), which lacks that Ti case, is off by 6%, 16%, elevenfold, eightfold and 21%. Four more cases have no calculated rate. Nearly all the rates are of silanes and germanes, and none is of Mo, W, Ru, Rh or Ir, nor of an exchange between centres, a silylation, an addition to an oxo or a transfer of O.", "In 47 random cases with a rate, most of them small, a separate search from other random starts gave one over ten times higher in 1 (2%), by 300,000 times, and over ten times lower in 2.", "DFT refines only the potential's lowest saddle for a stage, unless that fails. "], "molecules": {"Rh(Me-amd)(CO)2": {"spin": "singlet", "reacting_bonds": ["C–H 1.10 Å, order 0.96"], "charges_e": ["Rh +0.22", "C -0.07"], "dipole_D": 3.68, "symmetry_number": 1}, "CH3": {"spin": "doublet", "dipole_D": 0.0, "symmetry_number": 6}, "Rh(CH3NC(CH3)NCH2)(CO)2": {"spin": "doublet", "charges_e": ["Rh +0.19"], "dipole_D": 3.38, "symmetry_number": 1}, "CH4": {"spin": "singlet", "reacting_bonds": ["C–H 1.10 Å, order 1.00"], "dipole_D": 0.0, "symmetry_number": 12}}, "reaction_enthalpy_at_298_K_kJ_mol": {"ωB97M-V": -81.8, "PW6B95-D3(BJ)": -89.9, "PBE0-D3(BJ)": -82.7, "r²SCAN-D4": -80.9, "range": "9.0 kJ/mol, 11% of their mean size", "signs": "agree"}, "of_which_zero_point_kJ_mol": 7.2, "reaction_entropy_at_298_K_J_mol_K": -15.6, "ωB97M-V_reaction_free_energy_at_1_bar_kJ_mol": {"100 °C": -76.2, "200 °C": -74.9, "300 °C": -73.5, "400 °C": -72.1}, "paths": [{"whole_spin": "doublet", "tries": 208, "path": "The lowest found. A lower one may exist.", "stages": [{"saddle_between": "the reactants' complex and the products' complex, by descents on the potential, whose saddle is like this one", "imaginary_mode_cm-1": "1536i", "enthalpy_over_the_free_reactants_at_298_K_kJ_mol": {"ωB97M-V": 31.6, "PW6B95-D3(BJ)": 18.7, "PBE0-D3(BJ)": 13.9, "r²SCAN-D4": 12.7, "range": "18.9 kJ/mol, 98% of their mean size", "signs": "agree"}, "of_which_zero_point_kJ_mol": -2.3, "entropy_at_298_K_J_mol_K": -136.2, "parting": ["C–H 1.27 Å, order 0.61"], "forming": ["C–H 1.46 Å, order 0.43"], "charge_on_the_first_reactants_atoms_e": 0.04, "spin_on_them": 0.44, "structure_Å": "Rh 0.00 0.00 0.00; C 2.60 0.56 1.81; H 3.33 0.56 0.99; H 2.96 1.18 2.65; H 2.61 -0.63 2.25; N 1.30 0.88 1.35; C 0.28 1.12 2.18; C 0.45 1.32 3.66; H 1.23 2.07 3.86; H 0.77 0.38 4.13; H -0.49 1.65 4.14; N -0.87 1.09 1.53; C -2.16 1.13 2.18; H -2.35 0.25 2.82; H -2.27 2.04 2.80; H -2.95 1.17 1.41; C -1.49 -0.62 -0.94; O -2.43 -0.99 -1.47; C 1.19 -0.89 -1.13; O 1.95 -1.43 -1.79; C 2.41 -2.01 2.68; H 1.41 -2.23 2.30; H 3.21 -2.57 2.19; H 2.49 -1.99 3.78"}]}], "rates": {"°C": [100, 200, 300, 400], "log10_rate_constant_cm3_per_molecule_and_s": {"ωB97M-V": [-17.3, -16.6, -16.0, -15.5], "PW6B95-D3(BJ)": [-15.6, -15.2, -14.8, -14.6], "PBE0-D3(BJ)": [-15.0, -14.7, -14.4, -14.2], "r²SCAN-D4": [-14.8, -14.5, -14.3, -14.1], "range": [2.5, 2.1, 1.7, 1.4]}, "ωB97M-V_log10_chance_per_collision": [-8.1, -7.4, -6.9, -6.4], "ωB97M-V_limited_at_300_°C_by": "a saddle", "ωB97M-V_tunnelling_factor_at_the_highest_saddle": [5.1, 2.7, 1.9, 1.6]}, "run_times": ["search over shapes, conformers and spins, with the learned potential OrbMol-v2, 4 runs (4 to 20 atoms): 9 to 130 s each on 4 vCPUs (AMD EPYC, Intel Xeon).", "ωB97X-D3(BJ) relaxations and vibrations, and single points in four functionals, in PySCF (20 atoms): 1,319 s on 16 vCPUs (AMD EPYC).", "ωB97X-D3(BJ) relaxations and vibrations, and single points in four functionals, in PySCF, 2 runs (4 to 5 atoms): 15 to 17 s each on 4 vCPUs (AMD EPYC).", "ωB97X-D3(BJ) relaxations and vibrations, and single points in four functionals, in PySCF (19 atoms): 4,941 s on 8 vCPUs (AMD EPYC).", "search for a reaction's path, with the learned potential OrbMol-v2, 2 runs (24 atoms): 764 to 1,072 s each on 16 vCPUs (AMD EPYC).", "ωB97X-D3(BJ) saddle search and vibrations, and single points in four functionals, in PySCF (24 atoms): 4,199 s on 16 vCPUs (AMD EPYC).", "ωB97X-D3(BJ) relaxation of a complex, its vibrations, and single points in four functionals, in PySCF (24 atoms): 4,503 s on 16 vCPUs (AMD EPYC)."]}